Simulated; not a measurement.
{"property": "local vibrational modes of a defect", "host": "wurtzite AlN", "formula": "AlN", "defect": "Sc on a site of Al paired with an interstitial N", "symbol": "Sc_Al–N_i", "charge": "0", "space_group_of_the_host": "P6_3mc", "series": ["Local modes of an interstitial N paired with another defect, in wurtzite AlN", "Local modes of Sc_Al–N_i in wurtzite AlN, by charge", "Local modes of Sc_Al–N_i(0) across hosts"], "method": "Every value is calculated by DFT, and not measured, in the plane-wave PAW program VASP 6.6.1, and is in the meta-GGA r²SCAN unless it's under another method's name. The cell has 72 sites, on the lattice of r²SCAN in our DFT code, with one mean-value k-point, a cutoff of 500 eV and the PAW files Al, N_GW_new and Sc_sv_GW. Each run began with a rough one in PBEsol. The form and spin that it starts from were the lowest at this charge in HSE06, in a search of many sites, shapes and spins in our DFT code, on an earlier build, in which this charge is stable for some Fermi levels. That leaves out states whose carrier spreads into the host's bands. Such a search misses a lower form in about 4% of cases. r²SCAN relaxed that start, and moved the light atom (N#1) by ±0.02 Å along three axes. The other force constants began as the perfect supercell's in r²SCAN, with guessed springs for new bonds. Those that a local mode needs were then calculated, by further moves along it, until at least 95% of it lay along calculated moves. That analysis is by our own code. To compare methods, the screened hybrid HSE06 and the GGAs PBEsol and RPBE were each set to relax the defect in that cell, and to move it there along the highest of those modes, up to three (only the highest of a degenerate set), allowing for a small change in their shape. All keep that one lattice. Each method's own would change its values. There is no dispersion term, spin–orbit coupling, temperature or zero-point expansion of the lattice.", "lab_check": "For modes of heavier atoms, r²SCAN passed a check against 45 measured lines in semiconductors, with none in an oxide. It found no mode for one. Its harmonic values of the rest were 2.0% off on average and 9% at worst, and its changes between defects in one host were 8% off, with the right sign in 269 of the 270 that were over 3%. HSE06 was about 2% off, and PBEsol and RPBE 3 to 4% too low. Over both H and heavier atoms, 45 isotope shifts were 4.6% off. Most of the measured lines were read in abstracts, reviews and tables, and no mode in a gap of the host's bands was among them.", "known_error": "In 95 defects in oxides, nitrides and other crystals with wide gaps, a cell of about twice this size changed local modes by 0.5% on average and 2.6% at most, but for one that relaxed otherwise. A 2×2×2 k-mesh changed those of about 120 defects by 0.2% on average and 3% at most. Harder PAW files at 950 eV changed 115 defects' modes by 0.5% on average and 7% at most. Moving every atom changed three defects' by at most 0.2%. A mode near a band's edge can count as local in one cell and not in another, and one can be missed if it's weakly localised, above all in a gap, or if it lies mostly on a displaced neighbour. Under 1,000 cm⁻¹ HSE06's values, which come from its forces, are now and then rough. ", "definitions": "A local mode here lies outside the perfect crystal's phonon bands (over 1% above their top, or in a gap and 2.5% clear of them), and has at least 30% of its kinetic energy on the light atoms and their neighbours. The defect's other atoms may have modes of their own, which are given apart, and only where they were calculated and lie over 2% above the bands. The point group is that of the atoms within about 3 Å of the defect, to 0.05 Å. Modes that it makes degenerate are given as one, at their mean, since the cell's shape and its k-points can split them, and can lower the point group too. Wavenumbers are harmonic unless they're called anharmonic, and are for each element's commonest isotope. Whether a mode shows in infrared absorption or Raman scattering isn't calculated. A light atom's force constants and own wavenumbers are with every other atom held, along its three principal axes, and aren't lines of a spectrum. Its quartiles are those of the wavenumbers among which its kinetic energy along that axis is shared once all atoms move. Inside the host's bands these are rough, since they rest mostly on the perfect crystal's force constants, and are no sharp lines. A small v is a vacancy.", "structure_in_r²SCAN": {"shape": "One Sc lies on a 4-fold site of Al, with 6 N at 2.04 to 2.81 Å. One N lies 0.72 Å from a 4-fold site of N, with 1 N at 1.35 Å, 2 Al at 1.81 to 1.99 Å and 1 Sc at 2.08 Å. Those two atoms are 2.08 Å apart. Of the host's other atoms, these have drawn apart: Al–N from 1.89 to 2.85 Å.", "point_group": "Cs", "atoms_Å": {"N#1": "0.000 0.000 0.000", "N#2": "-0.698 1.158 -0.008", "Al#3": "-0.432 -1.562 0.812", "Al#4": "1.152 1.430 0.755", "Sc#5": "-0.483 0.495 -1.965"}, "largest_force_left_eV/Å": 0.002}, "electrons_in_r²SCAN": {"net_spin_μB": 1, "moments_in_the_atoms'_spheres_μB": {"N#1": 0.3, "N#2": 0.32}, "least_gap_within_one_spin_at_the_k_point_eV": 1.21, "energies_of_other_net_spins_above_it_unrelaxed_eV": {"3 μB": 4.32}}, "top_of_the_host's_phonon_bands_in_r²SCAN": "898 cm⁻¹, from the force constants of a perfect cell of 160 sites. Those lack the long-range field of the longest longitudinal optical waves, which may lie higher, or in a gap. Without that field a gap among the optical bands can also close, and a mode in it then isn't listed.", "local_modes": [{"r²SCAN_wavenumber_cm⁻¹": 1312, "degeneracy": 1, "lies": "46% above the host's phonon bands", "motion": "It mainly stretches N#2–N#1.", "shares_of_its_kinetic_energy": {"N#2": 0.5, "N#1": 0.48}, "moves_for_a_longest_of_1": {"N#1": "0.38 -0.90 0.11", "N#2": "-0.63 0.77 0.12", "Al#3": "0.03 0.06 -0.04"}, "changes_of_bonds_with_those_moves": {"N#1–N#2": 1.95, "N#1–Al#3": -0.82, "N#1–Al#4": 0.43, "N#1–Sc#5": 0.43}, "direction_of_N#1's_move": "83° from the c axis", "isotopes_in_r²SCAN": [{"change": "¹⁵N in place of ¹⁴N at N#1", "wavenumber_cm⁻¹": 1291, "shift_cm⁻¹": -21.0}, {"change": "¹⁵N in place of ¹⁴N at N#2", "wavenumber_cm⁻¹": 1290, "shift_cm⁻¹": -21.6}], "by_method_cm⁻¹": {"r²SCAN": 1312, "HSE06": 1375, "PBEsol": 1281, "RPBE": 1267}, "methods'_range_as_%_of_their_mean": 8.2}], "light_atoms_in_r²SCAN": [{"atom": "N#1", "neighbours_Å": {"N#2": 1.352, "Al#3": 1.813, "Al#4": 1.985, "Sc#5": 2.083}, "principal_axes": [{"axis": "0.32 -0.92 0.22", "force_constant_eV/Å²": 51.6, "own_wavenumber_cm⁻¹": 1001, "quartiles_cm⁻¹": [420, 850, 1310]}, {"axis": "-0.38 0.09 0.92", "force_constant_eV/Å²": 15.3, "own_wavenumber_cm⁻¹": 545, "quartiles_cm⁻¹": [350, 470, 650]}, {"axis": "0.87 0.38 0.32", "force_constant_eV/Å²": 9.96, "own_wavenumber_cm⁻¹": 440, "quartiles_cm⁻¹": [230, 410, 560]}]}], "bonds_by_method_Å": {"N#1–N#2": {"r²SCAN": 1.352, "HSE06": 1.339, "PBEsol": 1.356, "RPBE": 1.364}}, "host_crystal": {"primitive_cell_Å": ["3.1071 0.0000 0.0000", "-1.5536 2.6908 0.0000", "0.0000 0.0000 4.9789"], "supercell_matrices": {"72 sites": [[-3, -1, -1], [3, 1, -1], [0, -3, 1]]}}, "run_times": ["r²SCAN relaxation, force constants and local modes, in VASP, in the small cell (73 atoms): 4,653 s on 16 vCPUs (AMD EPYC).", "HSE06 relaxation and displacements, in VASP, in the small cell (73 atoms): 1,440 s on 32 vCPUs (AMD EPYC).", "PBEsol relaxation and displacements, in VASP, in the small cell (73 atoms): 231 s on 16 vCPUs (Intel Xeon).", "RPBE relaxation and displacements, in VASP, in the small cell (73 atoms): 262 s on 16 vCPUs (Intel Xeon).", "r²SCAN single point at another spin, in VASP, in the small cell (73 atoms): 104 s on 16 vCPUs (Intel Xeon)."]}